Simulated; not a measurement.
{"series": "Pairs of N on a site of O with a defect on a site of N in orthorhombic Si2N2O, at the charge +1", "what_changes": "the partner", "about": "These values are gathered from the members' own records, and the series may have further members that aren't given here. A pair of members is compared in the methods that have both. The methods disagree on it if two put it in opposite orders, each by more than any stated margin, and it's otherwise too close to tell if one is within that margin. Signs are counted likewise. A percentage is null where the mean size is within the margin. Agreement between methods doesn't show that they're right.", "quantities": [{"quantity": "the relaxation volume with the Fermi level tied to the conduction band's edge, in Å³", "methods_and_checks": ["Plane-wave PAW DFT, from supercells' stresses, with each method on its own lattice. Against measurements, and as a share of their mean size, HSE06 missed the volumes of 12 dopants in Si, Ge, GaAs and diamond by 20% on average, the pressure shifts of 16 levels in Si, Ge, GaAs and InP by 19%, and the traceless dipoles of 6 defects in Si and diamond by 26%, with every clear sign right. Most of those levels' shifts are largely the band's own. No other host was checked, and so no oxide or nitride."], "members": [{"member": "C on a site of N", "HSE06": 6.2, "DD-r²SCAN": 6.9, "r²SCAN": 7.0}, {"member": "O on a site of N", "HSE06": 7.8, "DD-r²SCAN": 8.3, "r²SCAN": 8.8}], "agreement": {"margin": 0.7, "all methods": {"on_each_member's_sign": {"agree": 2, "disagree": 0}, "on_each_pair's_order": {"agree": 1, "disagree": 0}}, "DD-r²SCAN against HSE06": {"on_each_member's_sign": {"agree": 2, "disagree": 0}, "on_each_pair's_order": {"agree": 1, "disagree": 0}, "mean_difference": 0.6, "mean_absolute_difference_as_percent_of_the_mean_size": 8.6, "mean_absolute_difference_in_changes_between_members_as_percent_of_their_mean_size": 12.5}, "r²SCAN against HSE06": {"on_each_member's_sign": {"agree": 2, "disagree": 0}, "on_each_pair's_order": {"agree": 1, "disagree": 0}, "mean_difference": 0.9, "mean_absolute_difference_as_percent_of_the_mean_size": 12.9, "mean_absolute_difference_in_changes_between_members_as_percent_of_their_mean_size": 12.5}}}]}